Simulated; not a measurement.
{"reaction": "Rh(CH3O)F5 + CH3OH → Rh(CH3O)2F4 + HF", "what": "Protolysis in the gas: the CH3O of CH3OH takes the place of F on Rh, and that leaves with its H.", "about": "One reaction of two uncharged molecules in the gas. The first is a precursor for atomic layer or chemical vapour deposition, a fragment of one or the product of its earlier exchanges, and the other a co-reactant, etchant, by-product or radical that it may meet. Such reactions run where doses overlap, and are only analogues of those on a surface. The reaction was listed by rule, so the same pair may react faster in another way, and its molecules may never have been made. Each is taken as a monomer, though some, such as BH3 and many of Al's, dimerise. Formulas show which atoms are joined, and no multiple bonds.", "method": {"program": "PySCF 2.15.1, in Gaussian basis sets with density fitting. Elements beyond Kr have scalar-relativistic core potentials, and lighter ones no relativity.", "search": "The learned potential OrbMol-v2 searched each molecule's shapes, conformers and spins. It sought the path from random guesses with the bonds half made, and by drawing the free molecules together, and followed each saddle down on both sides. Isomers of one complex are taken to interconvert freely.", "structures": "The lowest few forms of each molecule and the lowest path's saddles were relaxed in ωB97X-D3(BJ), in def2-TZVP with def2-SVP on C and H. So were that path's intermediates, and the reactants' complex and the deepest one where the potential binds them by over 34 kJ/mol, in one whole spin. That functional also gave the harmonic vibrations (by finite differences), the dipoles, the Mayer bond orders and the Hirshfeld charges, whose free atoms are spherical, spin-restricted Hartree–Fock ones.", "energies": "Single points on those structures in def2-TZVPD, with no counterpoise correction. ωB97M-V is the main method, and each molecule has the spin that is lowest in it. Open shells are unrestricted, and so is a singlet saddle, pair's complex or molecule with a partly filled d shell, where ωB97X-D3(BJ) finds that lower. Those states were tested for stability only in that functional, from which the others start. The d⁰ molecules of Cr, Ru and Os were tested too, unless a doubt says otherwise, but are taken as open shells only where all four functionals prefer that by 8 kJ/mol or more, since exact exchange favours it. Other singlet molecules are restricted and untested. r²SCAN has no exact exchange, and usually puts barriers too low. Spin–orbit coupling is left out, but for the levels of free O, OH and halogen atoms, which are from separate first-order PBE0 runs in our DFT code.", "thermal_terms": "Ideal gases at 1 bar, of rigid rotors with unscaled harmonic vibrations, each in one conformer. The entropy of modes under about 100 cm⁻¹ is damped by Grimme's formula. All the methods share these terms.", "rates": "Transition-state theory from the free reactants over each saddle, with Eckart's tunnelling. That is in series with their meeting, as hard spheres 5 Å across, and with the products' parting, by detailed balance with such a meeting (or for a single product, with its falling apart at kT/h). They're forward rates, in the limit of high pressure, with any complex in a steady state. An error of 10 kJ/mol changes one eightfold at 300 °C. The shared entropies' error can be tenfold too, and isn't in the spread."}, "known_errors": ["Against measurements on small molecules, ωB97M-V missed three of our five marks. Its reaction enthalpies are off by 7 kJ/mol on average (8%) in 27 cases with no transition metal, which passed, and by 20 (24%) in 14 with one, which missed. Its 16 rates of abstraction are off threefold on average, which passed. Its 12 other rates are off twentyfold, and their changes between like cases by 106%, which missed. The worst are its only two of transition metals: Ti(NMe2)4 with NH3 is ten million times too slow, for no known reason, and Fe(CO)4 with H2, which changes spin, 20,000 times too fast. Its 20 activation energies are off by 7 kJ/mol (42%), which missed. In that order CCSD(T), which lacks that Ti case, is off by 6%, 16%, elevenfold, eightfold and 21%. Four more cases have no calculated rate. Nearly all the rates are of silanes and germanes, and none is of Mo, W, Ru, Rh or Ir, nor of an exchange between centres, a silylation, an addition to an oxo or a transfer of O.", "In 47 random cases with a rate, most of them small, a separate search from other random starts gave one over ten times higher in 1 (2%), by 300,000 times, and over ten times lower in 2.", "DFT refines only the potential's lowest saddle for a stage, unless that fails. "], "molecules": {"Rh(CH3O)F5": {"spin": "doublet", "other_spins_over_it_kJ_mol": {"quartet": {"ωB97M-V": 0.1, "PW6B95-D3(BJ)": -3.1, "PBE0-D3(BJ)": -4.7, "r²SCAN-D4": -21.4}}, "reacting_bonds": ["Rh–F 1.87 Å, order 0.78"], "charges_e": ["Rh +0.89"], "dipole_D": 6.31, "symmetry_number": 1}, "CH3OH": {"spin": "singlet", "reacting_bonds": ["H–O 0.96 Å, order 0.98"], "dipole_D": 1.78, "symmetry_number": 1}, "Rh(CH3O)2F4": {"spin": "quartet", "other_spins_over_it_kJ_mol": {"doublet, as one determinant that mixes spins (⟨S²⟩ is 1.76 in ωB97M-V), so the pure spin's gap can be far from this": {"ωB97M-V": 3.6, "PW6B95-D3(BJ)": 6.6, "PBE0-D3(BJ)": 7.9, "r²SCAN-D4": 18.8}}, "reacting_bonds": ["Rh–O 1.94 Å, order 0.68"], "charges_e": ["Rh +0.76"], "dipole_D": 3.22, "symmetry_number": 2}, "HF": {"spin": "singlet", "reacting_bonds": ["H–F 0.93 Å, order 0.97"], "dipole_D": 1.9, "symmetry_number": 1}}, "reaction_enthalpy_at_298_K_kJ_mol": {"ωB97M-V": -122.6, "PW6B95-D3(BJ)": -122.9, "PBE0-D3(BJ)": -117.4, "r²SCAN-D4": -119.8, "range": "5.5 kJ/mol, 5% of their mean size", "signs": "agree"}, "of_which_zero_point_kJ_mol": -9.7, "reaction_entropy_at_298_K_J_mol_K": -29.7, "ωB97M-V_reaction_free_energy_at_1_bar_kJ_mol": {"100 °C": -111.6, "200 °C": -109.0, "300 °C": -106.6, "400 °C": -104.4}, "paths": [{"whole_spin": "doublet", "tries": 248, "path": "The lowest found. A lower one may exist.", "stages": [{"saddle_between": "the reactants' complex and the products' complex, by descents on the potential, whose saddle is like this one", "imaginary_mode_cm-1": "693i", "enthalpy_over_the_free_reactants_at_298_K_kJ_mol": {"ωB97M-V": 47.6, "PW6B95-D3(BJ)": 54.5, "PBE0-D3(BJ)": 64.3, "r²SCAN-D4": 59.8, "range": "16.7 kJ/mol, 30% of their mean size", "signs": "agree"}, "of_which_zero_point_kJ_mol": -3.4, "entropy_at_298_K_J_mol_K": -179.5, "parting": ["Rh–F 2.10 Å, order 0.50", "H–O 1.26 Å, order 0.38"], "forming": ["Rh–O 1.95 Å, order 0.78", "H–F 1.10 Å, order 0.57"], "charge_on_the_first_reactants_atoms_e": -0.16, "spin_on_them": 1.02, "structure_Å": "Rh 0.00 0.00 0.00; C 0.57 -2.91 -0.05; H 0.63 -2.80 -1.15; H 1.57 -2.60 0.31; H 0.27 -3.91 0.28; O -0.36 -1.99 0.41; F 1.49 -0.58 -1.05; F 0.73 -0.44 1.65; F 1.18 1.65 0.54; F -1.50 0.59 1.01; F -1.18 -0.69 -1.26; C -1.46 2.17 -1.26; H -2.20 1.42 -1.58; H -1.76 2.61 -0.30; H -1.35 2.94 -2.04; O -0.18 1.55 -1.17; H 0.67 2.00 -0.36"}], "lowest_complexes_found": [{"what": "the products' complex", "enthalpy_over_the_free_reactants_at_298_K_kJ_mol": {"ωB97M-V": -158.5, "PW6B95-D3(BJ)": -151.5, "PBE0-D3(BJ)": -145.1, "r²SCAN-D4": -134.4, "range": "24.1 kJ/mol, 16% of their mean size", "signs": "agree"}, "entropy_at_298_K_J_mol_K": -155.4, "parting": ["Rh–F 3.56 Å, order 0.02", "H–O 2.75 Å, order 0.00"], "forming": ["Rh–O 1.98 Å, order 0.57", "H–F 0.95 Å, order 0.89"], "charge_on_the_first_reactants_atoms_e": -0.39, "spin_on_them": 1.95}]}, {"whole_spin": "quartet", "tries": 240, "path": "The lowest found. A lower one may exist.", "stages": [{"saddle_between": "the reactants' complex and the products' complex, by descents in DFT", "imaginary_mode_cm-1": "135i", "enthalpy_over_the_free_reactants_at_298_K_kJ_mol": {"ωB97M-V": -27.4, "PW6B95-D3(BJ)": -17.1, "PBE0-D3(BJ)": -3.6, "r²SCAN-D4": 23.7, "range": "51.1 kJ/mol, 285% of their mean size", "signs": "differ"}, "of_which_zero_point_kJ_mol": -10.1, "entropy_at_298_K_J_mol_K": -131.0, "parting": ["Rh–F 2.69 Å, order 0.14", "H–O 1.71 Å, order 0.05"], "forming": ["Rh–O 2.91 Å, order 0.09", "H–F 0.94 Å, order 0.91"], "charge_on_the_first_reactants_atoms_e": -0.3, "spin_on_them": 2.0, "structure_Å": "Rh 0.00 0.00 0.00; C -0.63 -2.78 -0.65; H -1.68 -2.43 -0.76; H -0.17 -2.59 -1.64; H -0.57 -3.83 -0.33; O -0.04 -1.96 0.29; F 2.36 -1.11 -0.66; F 0.36 0.08 1.83; F -0.01 1.83 -0.23; F -1.83 -0.02 0.23; F -0.17 -0.33 -1.83; C 2.51 2.24 1.24; H 1.87 1.95 2.11; H 3.48 2.67 1.57; H 1.88 2.98 0.71; O 2.64 1.13 0.46; H 2.84 -0.37 -0.32"}]}], "rates": {"whole_spin": "quartet", "°C": [100, 200, 300, 400], "log10_rate_constant_cm3_per_molecule_and_s": {"ωB97M-V": [-9.8, -10.3, -10.7, -11.0], "PW6B95-D3(BJ)": [-11.0, -11.4, -11.6, -11.8], "PBE0-D3(BJ)": [-12.9, -12.9, -12.9, -12.8], "r²SCAN-D4": [-16.7, -15.9, -15.3, -14.9], "range": [6.9, 5.6, 4.6, 3.9]}, "ωB97M-V_log10_chance_per_collision": [-0.4, -1.0, -1.4, -1.7], "ωB97M-V_limited_at_300_°C_by": "a saddle", "ωB97M-V_tunnelling_factor_at_the_highest_saddle": [1.0, 1.0, 1.0, 1.0]}, "doubts": ["Some of these results are doubtful; see the notes after them."], "notes_on_the_results": {"doubts": ["Rh(CH3O)F5 mixes spins (⟨S²⟩ is 1.74 in ωB97M-V, for 0.75), so one determinant describes it poorly, and nothing was projected out.", "Rh(CH3O)F5 is lower as a quartet in PW6B95-D3(BJ) (3 kJ/mol) and PBE0-D3(BJ) (5 kJ/mol) and r²SCAN-D4 (21 kJ/mol), but every method's values are for the doublet.", "A complex mixes spins (⟨S²⟩ is 1.74 in ωB97M-V, for 0.75), so one determinant describes it poorly, and nothing was projected out.", "The rate is the quartet path's, which the reactants in their lowest spins can reach only by a change of spin. That crossing wasn't calculated, and can make it far slower.", "The doublet path, which the reactants enter with no crossing, gives a log10 rate constant of -19.9 at 300 °C in ωB97M-V, which is what would remain if they never crossed on the way in.", "Its highest saddle lies below the free reactants in electronic energy, where transition-state theory overstates the rate. No barrier was sought on the way into the complex before it."]}, "run_times": ["search over shapes, conformers and spins, with the learned potential OrbMol-v2, 4 runs (2 to 15 atoms): 12 to 160 s each on 4 vCPUs (AMD EPYC, Intel Xeon).", "ωB97X-D3(BJ) relaxations and vibrations, and single points in four functionals, in PySCF (11 atoms): 5,044 s on 8 vCPUs (AMD EPYC).", "ωB97X-D3(BJ) relaxations and vibrations, and single points in four functionals, in PySCF, 2 runs (2 to 6 atoms): 10 to 31 s each on 4 vCPUs (AMD EPYC).", "ωB97X-D3(BJ) relaxations and vibrations, and single points in four functionals, in PySCF (15 atoms): 9,199 s on 16 vCPUs (Intel Xeon).", "search for a reaction's path, with the learned potential OrbMol-v2, 4 runs (17 atoms): 416 to 1,165 s each on 16 vCPUs (AMD EPYC, Intel Xeon).", "ωB97X-D3(BJ) saddle search and vibrations, and single points in four functionals, in PySCF, 2 runs (17 atoms): 4,197 to 10,425 s each on 16 vCPUs (AMD EPYC).", "ωB97X-D3(BJ) relaxation of a complex, its vibrations, and single points in four functionals, in PySCF (17 atoms): 7,583 s on 16 vCPUs (Intel Xeon)."]}